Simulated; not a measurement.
{"material": "amorphous As₁₇Ge₅Te₇₈", "family": "chalcogenide glasses", "design": {"Ge": 5, "As": 17, "Sb": 0, "Si": 0, "Ga": 0, "chalcogens": {"Te": 100}}, "nominal_atomic_percent": {"As": 17, "Ge": 5, "Te": 78.0}, "method": "One small cell of this glass, which a learned potential quenched from the melt. r²SCAN-D3 in the DFT code relaxed the atoms without spin, in a cell whose volume the potential had set, and HSE06 was run on the result. A gap lies between a cell's highest filled and lowest empty levels at Γ. The gap without tail states leaves about four orbitals per hundred atoms out of each band. The formation energy is from the elements' crystals, with no correction. The quench is many orders of magnitude faster than any real melt's, and the glass has no hydrogen or pores, so a deposited film may be denser or lighter. This composition may crystallise or unmix when it is really melted. In tests r²SCAN-D3 lowered the potential's resting cells by 20 to 75 meV/atom, so the potential's structures are approximate.", "check_against_measurements": "None of these values has been checked against measurements.", "atoms_in_the_cell": {"As": 14, "Ge": 4, "Te": 64}, "shows_crystalline_order": false, "formation_energy_ev_per_atom": 0.107, "r2scan_gap_ev": 0.535, "r2scan_gap_without_tail_states_ev": 0.9, "hse06_gap_ev": 0.829, "hse06_gap_without_tail_states_ev": 1.224, "relaxation": {"converged": true, "steps": 34, "energy_change_ev": -3.509, "largest_force_left_ev_per_angstrom": 0.048}, "structure_from_the_learned_potential": {"cubic_cell_side_angstrom": 14.169, "positions_angstrom": {"As": [[11.752, 9.359, 0.185], [12.385, 5.547, 8.138], [3.453, 9.427, 6.438], [6.127, 8.103, 10.901], [11.783, 3.976, 4.419], [9.598, 1.458, 3.903], [13.993, 3.333, 11.293], [12.87, 5.979, 3.438], [4.323, 0.685, 7.3], [8.294, 5.17, 13.278], [10.018, 7.868, 8.487], [5.127, 6.948, 8.909], [1.254, 4.822, 5.543], [6.383, 2.514, 1.33]], "Ge": [[8.004, 6.515, 11.204], [10.655, 13.012, 13.086], [13.086, 12.355, 8.469], [12.006, 9.256, 8.006]], "Te": [[9.396, 2.126, 6.536], [12.533, 9.98, 2.72], [3.508, 7.31, 4.844], [4.43, 4.977, 2.25], [13.654, 7.535, 6.888], [5.064, 12.398, 6.574], [13.57, 7.417, 13.796], [2.006, 6.184, 1.23], [0.969, 0.854, 0.554], [6.522, 7.984, 6.818], [1.18, 10.528, 5.573], [4.077, 14.063, 0.82], [1.36, 12.557, 7.526], [13.099, 12.119, 13.007], [10.191, 7.948, 11.096], [1.674, 3.14, 3.511], [12.329, 0.442, 9.566], [8.599, 13.688, 7.04], [6.082, 1.341, 9.17], [11.036, 7.706, 4.428], [7.495, 11.686, 11.786], [1.387, 0.768, 4.981], [9.944, 3.278, 9.722], [5.454, 1.788, 5.172], [6.759, 6.497, 2.339], [6.828, 3.024, 12.912], [8.991, 11.238, 14.142], [3.22, 12.702, 10.553], [12.729, 2.404, 0.679], [2.062, 10.537, 14.132], [4.684, 0.711, 11.487], [1.549, 8.256, 3.113], [13.795, 12.771, 1.784], [5.232, 4.386, 6.145], [10.345, 0.9, 0.548], [7.825, 4.959, 9.111], [13.039, 14.106, 4.226], [5.809, 10.758, 3.191], [14.169, 5.671, 10.092], [5.59, 8.951, 1.042], [8.31, 3.545, 2.796], [9.791, 7.679, 0.848], [13.282, 3.46, 6.596], [11.549, 11.386, 6.583], [13.064, 10.346, 10.139], [2.843, 3.969, 7.489], [4.782, 6.763, 12.729], [2.859, 8.333, 8.775], [8.124, 9.719, 8.262], [8.458, 9.584, 4.117], [1.37, 8.665, 12.238], [2.0, 3.503, 12.85], [7.791, 13.674, 4.22], [7.032, 14.106, 0.997], [10.057, 11.672, 3.278], [9.885, 5.341, 5.64], [11.475, 5.411, 1.205], [3.618, 4.893, 10.992], [3.411, 12.416, 2.919], [0.727, 1.672, 9.457], [5.365, 11.463, 9.198], [9.663, 13.303, 10.672], [10.581, 4.225, 12.321], [4.689, 10.836, 13.143]]}}, "structure_relaxed_by_dft": {"cubic_cell_side_angstrom": 14.169, "positions_angstrom": {"As": [[12.168, 9.321, 0.166], [12.241, 5.414, 8.374], [3.394, 9.169, 6.508], [6.23, 7.803, 10.746], [11.766, 4.162, 4.476], [9.478, 1.721, 4.061], [13.905, 2.955, 11.08], [12.957, 6.165, 3.568], [4.311, 0.467, 7.33], [8.427, 5.031, 13.47], [9.668, 7.772, 8.402], [5.146, 6.718, 8.808], [1.187, 5.31, 5.685], [6.494, 2.399, 1.419]], "Ge": [[8.014, 6.146, 11.265], [10.438, 13.26, 13.118], [12.93, 12.2, 8.343], [11.676, 9.177, 8.173]], "Te": [[9.124, 2.301, 6.571], [12.631, 9.619, 2.837], [3.347, 7.012, 4.845], [4.209, 4.956, 2.415], [13.548, 7.526, 7.389], [4.828, 12.13, 6.601], [14.021, 7.68, 13.433], [2.292, 6.457, 1.073], [0.863, 14.124, 0.092], [6.469, 7.687, 6.711], [1.064, 10.196, 5.889], [3.56, 0.609, 1.35], [1.342, 12.187, 7.827], [12.777, 13.352, 12.148], [10.155, 7.643, 10.941], [1.18, 3.62, 3.558], [12.385, 0.552, 8.404], [8.429, 13.779, 7.102], [6.267, 0.878, 9.023], [10.868, 7.731, 4.196], [7.804, 11.053, 11.635], [1.404, 1.198, 4.896], [9.898, 2.697, 10.282], [4.954, 1.59, 5.011], [6.583, 6.516, 2.184], [6.647, 3.204, 13.082], [9.253, 11.05, 0.031], [3.654, 12.519, 10.966], [13.551, 2.175, 0.736], [2.348, 10.899, 0.265], [4.187, 1.199, 10.994], [2.315, 8.724, 2.848], [14.06, 12.576, 2.288], [5.263, 4.042, 6.239], [10.365, 0.842, 0.866], [7.737, 4.301, 9.478], [13.094, 0.178, 4.152], [6.062, 11.022, 3.101], [0.278, 5.206, 9.836], [6.087, 9.04, 1.083], [8.322, 3.803, 2.742], [10.29, 7.524, 0.518], [13.189, 3.647, 6.655], [11.57, 11.102, 6.407], [12.113, 10.666, 10.3], [2.795, 4.224, 7.473], [4.312, 7.032, 12.338], [2.971, 8.219, 8.911], [7.981, 9.743, 7.77], [8.693, 10.028, 4.168], [0.856, 10.025, 12.3], [1.551, 3.45, 12.938], [7.982, 13.697, 4.109], [7.639, 0.006, 1.102], [10.513, 11.658, 2.851], [9.776, 5.333, 5.693], [12.162, 5.528, 1.083], [3.564, 4.576, 11.111], [3.654, 12.785, 3.23], [0.771, 1.178, 9.332], [5.66, 11.366, 9.198], [8.525, 13.762, 11.328], [10.686, 4.002, 12.588], [4.947, 11.027, 13.045]]}}, "run_times": ["a learned potential's quench at 0.5 K/ps in LAMMPS, 4 melts to a run, 4 runs (400 atoms): 4,092 to 5,140 s each on 4 vCPUs (AMD EPYC, Intel Xeon).", "a learned potential's quench of 6 small cells in LAMMPS (81 atoms): 192 s on 4 vCPUs (AMD EPYC).", "r²SCAN-D3 relaxation, 6 runs (81 to 82 atoms): 263 to 586 s each on 16 vCPUs (AMD EPYC, Intel Xeon).", "r²SCAN-D3 single point, 6 runs (81 to 82 atoms): 9 to 17 s each on 16 vCPUs (AMD EPYC, Intel Xeon).", "HSE06 single point, 6 runs (81 to 82 atoms): 30 to 88 s each on 16 vCPUs (AMD EPYC, Intel Xeon)."]}